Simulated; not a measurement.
{"material": "Fm-3m KBr(100) on I4₁/amd ZrSiO₄(110)", "family": "junctions of semiconductors and insulators", "design": {"substrate": "ZrSiO4", "film": "KBr", "fit": 1}, "method": "One abrupt interface between two stoichiometric slabs in vacuum, at 0 K, with the film strained to the substrate. Indices are on the axes of each space group's standard setting. Each crystal was relaxed beforehand in r²SCAN+rVV10 in VASP. The learned potential PET-MAD ranked its faces and endings, and with D3 chose the arrangement, and but for magnetic metals and some other magnets set the film's thinning and inner displacements and each slab's far face, which DFT holds as they are. r²SCAN+rVV10 in our DFT code (PAW, 480 eV, dipole correction) relaxed up to 6 Å on each side of the interface, and the same atoms of each slab alone, for up to three pairs of endings. The values are those of the pair with the highest work of separation less the cost of its two cuts, which is the potential's less what the bare slabs gain in DFT. Band edges are those of the unstrained bulk crystals in HSE06, plus any spin–orbit shift from r²SCAN in VASP, lined up by the atoms' potentials in each slab's middle, and followed to the interface along any field there.", "check_against_measurements": {"summary": "The valence offsets were compared with published measurements on 103 pairs, whatever face was measured, and the conduction offsets on 40, many of them derived from measured gaps. They were 0.91 and 0.93 eV off (root mean square). Half of the valence offsets were within 0.38 eV, but 19 missed by over 1 eV, and the worst by 3.9 eV. Sorted afterwards, those with a face that is said to be made neutral by a partly filled plane, or with a warning of a field, did no better than predicting no change, and those with a gap of over 6 eV were about 1.2 eV off. The work and the dipole are unchecked. About a fifth of the library was added after this comparison: most of its magnets, ordered alloys and semimetals, every crystal of over 24 atoms, and those with Pr, Nd or a noble gas.", "properties": {"valence offset": {"bar": "missed, with a mean error in a change of 0.92 eV, against a bar of 0.35 and 1.76 for predicting no change", "least_change_taken_as_resolved": "0.95 eV"}, "conduction offset": {"bar": "missed, with a mean error in a change of 0.70 eV, against a bar of 0.35 and 1.42 for predicting no change", "least_change_taken_as_resolved": "0.95 eV"}}}, "known_limit": "Our DFT code often warns that a k-mesh, which is shifted off Γ, lacks the crystal's symmetry. For 107 bulk crystals with that warning, the HSE06 gaps were within 0.1 eV of VASP's. Its effect on the slabs is untested.", "warnings": ["Nothing tests how far the two crystals would react in time, or whether this interface could be grown. Other faces, endings or oxygen contents can give very different values."], "caution": "Some of these results are doubtful; see the notes after them.", "substrate": {"formula": "ZrSiO4", "space_group": "I4_1/amd", "lattice_lengths_A": [6.605, 6.605, 5.99], "face": "(110)", "cells_in_the_ending": 1, "outer_planes_before_relaxing": "O₂, ZrSi at 0.9 Å, O₂ at 1.7 Å, O₂ at 2.3 Å", "on_the_relaxed_bare_face": "each element's outermost atom lies at a depth of 0.0 Å for O, 0.8 Å for Si and 1.0 Å for Zr", "hse06_gap_eV": 6.49, "r2scan_rvv10_gap_without_spin_orbit_coupling_eV": 5.27, "spin_orbit_coupling_included": true, "bare_ionisation_energy_eV": 9.27, "bare_electron_affinity_eV": 2.78}, "film": {"formula": "KBr", "space_group": "Fm-3m", "lattice_lengths_A": [6.545, 6.545, 6.545], "face": "(100)", "cells_in_the_ending": 1, "outer_planes_before_relaxing": "KBr, KBr at 3.3 Å", "on_the_relaxed_bare_face": "each element's outermost atom lies at a depth of 0.0 Å for Br and 0.0 Å for K", "note": "The lattice lengths are the unstrained crystal's, and the bare levels the strained film's.", "hse06_gap_eV": 5.52, "r2scan_rvv10_gap_without_spin_orbit_coupling_eV": 5.05, "spin_orbit_coupling_included": true, "bare_ionisation_energy_eV": 6.49, "bare_electron_affinity_eV": 0.98}, "fit": "4 cells of KBr(100) on 3 of ZrSiO₄(110), with [01-1] along [1-10], in 83.9 Å² and 192 atoms; the film is strained by +0.9% and −2.9% in the plane and +0.4% along its normal", "values": {"valence_offset_eV": 1.58, "conduction_offset_eV": 0.61, "work_of_separation_J_per_m2": 0.3, "shortest_distance_across_A": 2.69, "interface_dipole_eV": -1.19, "alignment": "staggered (type II), with the lower conduction edge in ZrSiO₄ and the higher valence edge in KBr"}, "standard_errors": {}, "definitions": {"valence_offset_eV": "The film's valence edge less the substrate's.", "conduction_offset_eV": "The film's conduction edge less the substrate's.", "work_of_separation_J_per_m2": "The energy to part the interface into two relaxed slabs, with the film still strained.", "shortest_distance_across_A": "The shortest distance between an atom of the substrate and one of the film.", "interface_dipole_eV": "How far joining raises the film's levels against the substrate's, from where a common vacuum level puts them."}, "search": ["the learned potential PET-MAD, with D3's dispersion, relaxed 32 placings, and has a work of separation of 0.33 J/m² for this one", "ZrSiO₄ ends, before relaxing and in one cell of its face, in O₂, ZrSi at 0.9 Å, O₂ at 1.7 Å, O₂ at 2.3 Å", "KBr ends, before relaxing and in one cell of its face, in KBr, KBr at 3.3 Å"], "other_endings": [], "bonding": "shortest distance across 2.69 Å (K–O, the film's atom first); contacts within 1.17 times their covalent radii and 0.7 Å of both atoms' shortest: K–O 6.0 per nm² at 2.69–3.06 Å, Br–Zr 1.2 per nm² at 2.98 Å, K–Si 1.2 per nm² at 3.39 Å, K–Zr 1.2 per nm² at 3.69 Å", "structure": {"cell_A": [[-7.864, 5.042, 0.0], [-0.918, -10.084, 0.0], [0.0, 0.0, 50.4]], "symbols": "O O Zr Si O O O O Zr Si O O O O Zr Si O O O O Zr Si O O O O Zr Si O O O O Zr Si O O O O Zr Si O O O O Zr Si O O O O Zr Si O O O O Zr Si O O O O Zr Si O O O O Zr Si O O O O Zr Si O O O O Zr Si O O O O Zr Si O O O O Zr Si O O O O Zr Si O O O O Zr Si O O O O Zr Si O O O O Zr Si O O O O Zr Si O O O O Zr Si O O O O Zr Si O O O O Zr Si O O K Br K Br K Br K Br K Br K Br K Br K Br K Br K Br K Br K Br K Br K Br K Br K Br K Br K Br K Br K Br K Br K Br K Br K Br", "substrate_atoms": 144, "positions_from_the_learned_potential_A": [[-6.9, 1.09, 6.54], [-4.18, -1.1, 6.53], [-2.78, -0.0, 7.57], [-4.39, -2.52, 7.33], [-8.06, 2.24, 8.27], [-3.05, -2.23, 8.28], [-1.91, -4.62, 8.97], [-1.33, -0.41, 8.98], [-1.62, -2.52, 9.8], [-5.55, 0.0, 9.83], [-3.37, -3.68, 10.69], [-7.72, 3.68, 10.68], [-2.63, -1.37, 11.28], [-0.6, -3.68, 11.28], [-4.39, -2.52, 12.15], [-2.77, -0.0, 12.15], [-4.08, -0.44, 13.01], [-7.02, 0.44, 13.01], [-0.31, -2.08, 13.62], [-2.92, -2.96, 13.62], [-5.55, -0.0, 14.48], [-1.62, -2.52, 14.48], [-1.76, -1.15, 15.34], [-1.47, -3.89, 15.34], [-6.56, 1.15, 15.96], [-4.54, -1.15, 15.96], [-0.46, -5.04, 16.82], [-4.39, -2.52, 16.82], [-8.01, 2.08, 17.68], [-3.09, -2.08, 17.68], [-1.93, -4.6, 18.29], [-1.3, -0.44, 18.29], [-1.62, -2.52, 19.15], [-5.55, -0.0, 19.15], [-3.37, -3.68, 20.03], [-7.72, 3.68, 20.03], [-2.63, -1.37, 20.63], [-0.6, -3.68, 20.62], [-4.4, -2.53, 21.49], [-2.76, -0.0, 21.47], [-4.09, -0.42, 22.32], [-7.02, 0.43, 22.34], [-0.28, -2.2, 22.99], [-2.97, -2.84, 23.02], [-3.23, -5.04, 23.76], [-1.62, -2.52, 23.93], [-1.44, -1.13, 24.77], [-1.77, -3.93, 24.76], [-2.27, -8.99, 6.54], [-6.5, 3.94, 6.53], [-6.01, -5.04, 7.57], [-6.71, 2.52, 7.33], [-3.43, -7.85, 8.27], [-5.36, 2.82, 8.28], [-4.23, 0.42, 8.97], [-4.56, -5.46, 8.98], [-4.85, -7.56, 9.8], [-0.0, 0.0, 9.83], [-5.68, 1.36, 10.69], [-3.09, -6.41, 10.68], [-5.87, -6.41, 11.28], [-2.91, 1.36, 11.28], [-6.71, 2.52, 12.15], [-6.01, -5.04, 12.15], [-7.31, -5.48, 13.01], [-1.47, 0.44, 13.01], [-3.55, -7.12, 13.62], [-5.24, 2.08, 13.62], [-7.86, 5.04, 14.48], [-3.93, 2.52, 14.48], [-5.0, -6.2, 15.34], [-3.79, 1.15, 15.34], [-1.93, -8.93, 15.96], [-6.85, 3.89, 15.96], [-2.77, -0.0, 16.82], [-6.71, 2.52, 16.82], [-3.38, -8.0, 17.68], [-5.4, 2.96, 17.68], [-4.24, 0.44, 18.29], [-4.54, -5.48, 18.29], [-3.93, 2.52, 19.15], [-7.86, 5.04, 19.15], [-5.68, 1.36, 20.03], [-3.1, -6.4, 20.03], [-5.87, -6.41, 20.64], [-2.9, 1.36, 20.63], [-6.7, 2.52, 21.49], [-6.01, -5.04, 21.49], [-7.33, -5.45, 22.35], [-1.45, 0.42, 22.35], [-3.51, -7.26, 23.02], [-5.28, 2.22, 23.02], [-5.55, 0.0, 23.69], [-3.93, 2.5, 23.97], [-4.62, -6.19, 24.82], [-4.14, 1.07, 24.77], [-4.59, -3.95, 6.54], [-1.87, -6.15, 6.53], [-0.46, -5.04, 7.57], [-2.08, -7.56, 7.33], [-5.74, -2.81, 8.27], [-0.73, -7.27, 8.28], [-7.46, -4.62, 8.97], [-6.88, -0.41, 8.98], [-7.17, -2.52, 9.8], [-3.23, -5.04, 9.83], [-1.05, -8.72, 10.69], [-5.41, -1.36, 10.68], [-8.18, -1.37, 11.28], [-6.15, -3.68, 11.28], [-2.08, -7.56, 12.15], [-8.32, -0.0, 12.15], [-1.76, -5.48, 13.01], [-4.7, -4.6, 13.01], [-5.86, -2.08, 13.62], [-8.47, -2.96, 13.62], [-3.23, -5.04, 14.48], [-7.16, -2.52, 14.48], [-7.31, -1.15, 15.34], [-7.02, -3.89, 15.34], [-4.24, -3.89, 15.96], [-2.22, -6.2, 15.96], [-6.01, -5.04, 16.82], [-2.08, -7.56, 16.82], [-5.7, -2.96, 17.68], [-0.77, -7.12, 17.68], [-7.48, -4.6, 18.29], [-6.85, -0.44, 18.29], [-7.16, -2.52, 19.15], [-3.23, -5.04, 19.15], [-1.05, -8.73, 20.04], [-5.41, -1.36, 20.03], [-8.19, -1.36, 20.63], [-6.14, -3.69, 20.63], [-2.07, -7.56, 21.5], [-0.48, -5.04, 21.48], [-1.79, -5.45, 22.35], [-4.69, -4.64, 22.37], [-5.83, -2.22, 23.01], [-8.51, -2.81, 23.04], [-0.01, -0.01, 23.74], [-7.16, -2.51, 23.99], [-6.91, -1.1, 24.8], [-7.4, -3.92, 24.82], [-0.88, -5.91, 43.84], [-1.63, -2.76, 43.87], [-5.56, -0.24, 40.59], [-0.87, -5.91, 40.58], [-0.88, -5.91, 37.31], [-7.99, -4.02, 37.31], [-5.57, -0.24, 34.02], [-0.88, -5.91, 34.02], [-0.92, -5.93, 30.72], [-1.63, -2.75, 30.78], [-5.58, -0.24, 27.44], [-1.0, -5.93, 27.58], [-4.81, -3.39, 43.84], [-5.56, -0.23, 43.87], [-1.63, -2.76, 40.59], [-4.81, -3.39, 40.58], [-4.81, -3.39, 37.31], [-4.06, -6.55, 37.31], [-1.63, -2.76, 34.02], [-4.81, -3.39, 34.02], [-4.77, -3.37, 30.57], [-5.58, -0.24, 30.75], [-1.62, -2.71, 27.36], [-4.72, -3.37, 27.2], [-2.39, 0.39, 43.84], [-4.06, -6.54, 43.87], [-7.98, -4.02, 40.59], [-2.38, 0.39, 40.58], [-2.39, 0.39, 37.31], [-1.63, -2.76, 37.31], [-7.99, -4.02, 34.02], [-2.39, 0.39, 34.02], [-2.36, 0.41, 30.75], [-4.12, -6.52, 30.81], [-7.9, -3.96, 27.53], [-2.3, 0.46, 27.65], [-6.32, 2.91, 43.84], [-7.99, -4.02, 43.87], [-4.05, -6.54, 40.59], [-6.31, 2.92, 40.58], [-6.32, 2.91, 37.31], [-5.57, -0.24, 37.31], [-4.06, -6.55, 34.02], [-6.32, 2.91, 34.02], [-6.35, 2.9, 30.55], [-7.93, -4.03, 30.81], [-4.15, -6.58, 27.51], [-6.39, 2.92, 27.15]], "relaxed_positions_A": [[-6.9, 1.09, 6.54], [-4.18, -1.1, 6.53], [-2.78, -0.0, 7.57], [-4.39, -2.52, 7.33], [-8.06, 2.24, 8.27], [-3.05, -2.23, 8.28], [-1.91, -4.62, 8.97], [-1.33, -0.41, 8.98], [-1.62, -2.52, 9.8], [-5.55, 0.0, 9.83], [-3.37, -3.68, 10.69], [-7.72, 3.68, 10.68], [-2.63, -1.37, 11.28], [-0.6, -3.68, 11.28], [-4.39, -2.52, 12.15], [-2.77, 0.0, 12.15], [-4.08, -0.44, 13.01], [-7.02, 0.44, 13.01], [-0.31, -2.08, 13.62], [-2.92, -2.96, 13.62], [-5.55, 0.0, 14.48], [-1.62, -2.52, 14.48], [-1.76, -1.15, 15.34], [-1.47, -3.89, 15.34], [-6.56, 1.15, 15.96], [-4.54, -1.15, 15.96], [-0.46, -5.04, 16.82], [-4.39, -2.52, 16.82], [-8.01, 2.08, 17.68], [-3.09, -2.08, 17.68], [-1.93, -4.6, 18.29], [-1.3, -0.44, 18.29], [-1.62, -2.52, 19.15], [-5.55, 0.0, 19.15], [-3.38, -3.68, 20.03], [-7.71, 3.68, 20.01], [-2.62, -1.37, 20.61], [-0.61, -3.68, 20.61], [-4.39, -2.53, 21.5], [-2.77, -0.0, 21.45], [-4.1, -0.43, 22.29], [-7.04, 0.44, 22.33], [-0.28, -2.16, 22.93], [-2.95, -2.82, 23.01], [-3.26, -4.98, 23.84], [-1.58, -2.53, 23.9], [-1.4, -1.14, 24.76], [-1.62, -3.96, 24.67], [-2.27, -8.99, 6.54], [-6.5, 3.94, 6.53], [-6.01, -5.04, 7.57], [-6.71, 2.52, 7.33], [-3.43, -7.85, 8.27], [-5.36, 2.82, 8.28], [-4.23, 0.42, 8.97], [-4.56, -5.46, 8.98], [-4.85, -7.56, 9.8], [-0.0, 0.0, 9.83], [-5.68, 1.36, 10.69], [-3.09, -6.41, 10.68], [-5.87, -6.41, 11.28], [-2.91, 1.36, 11.28], [-6.71, 2.52, 12.15], [-6.01, -5.04, 12.15], [-7.31, -5.48, 13.01], [-1.47, 0.44, 13.01], [-3.55, -7.12, 13.62], [-5.24, 2.08, 13.62], [-7.86, 5.04, 14.48], [-3.93, 2.52, 14.48], [-5.0, -6.2, 15.34], [-3.79, 1.15, 15.34], [-1.93, -8.93, 15.96], [-6.85, 3.89, 15.96], [-2.77, 0.0, 16.82], [-6.71, 2.52, 16.82], [-3.38, -8.0, 17.68], [-5.4, 2.96, 17.68], [-4.24, 0.44, 18.29], [-4.54, -5.48, 18.29], [-3.93, 2.52, 19.15], [-7.86, 5.04, 19.15], [-5.69, 1.36, 20.02], [-3.09, -6.41, 20.02], [-5.85, -6.41, 20.63], [-2.91, 1.36, 20.6], [-6.7, 2.52, 21.48], [-5.99, -5.04, 21.49], [-7.31, -5.45, 22.34], [-1.47, 0.42, 22.33], [-3.53, -7.29, 23.0], [-5.29, 2.2, 23.02], [-5.56, -0.02, 23.68], [-3.93, 2.47, 23.96], [-4.63, -6.26, 24.84], [-4.14, 1.02, 24.74], [-4.59, -3.95, 6.54], [-1.87, -6.15, 6.53], [-0.46, -5.04, 7.57], [-2.08, -7.56, 7.33], [-5.74, -2.81, 8.27], [-0.73, -7.27, 8.28], [-7.46, -4.62, 8.97], [-6.88, -0.41, 8.98], [-7.17, -2.52, 9.8], [-3.23, -5.04, 9.83], [-1.05, -8.72, 10.69], [-5.41, -1.36, 10.68], [-8.18, -1.37, 11.28], [-6.15, -3.68, 11.28], [-2.08, -7.56, 12.15], [-8.32, 0.0, 12.15], [-1.76, -5.48, 13.01], [-4.7, -4.6, 13.01], [-5.86, -2.08, 13.62], [-8.47, -2.96, 13.62], [-3.23, -5.04, 14.48], [-7.16, -2.52, 14.48], [-7.31, -1.15, 15.34], [-7.02, -3.89, 15.34], [-4.24, -3.89, 15.96], [-2.22, -6.2, 15.96], [-6.01, -5.04, 16.82], [-2.08, -7.56, 16.82], [-5.7, -2.96, 17.68], [-0.77, -7.12, 17.68], [-7.48, -4.6, 18.29], [-6.85, -0.44, 18.29], [-7.16, -2.52, 19.15], [-3.23, -5.04, 19.15], [-1.05, -8.72, 20.03], [-5.41, -1.37, 20.02], [-8.2, -1.36, 20.63], [-6.13, -3.69, 20.62], [-2.09, -7.54, 21.51], [-0.5, -5.03, 21.49], [-1.83, -5.45, 22.34], [-4.68, -4.62, 22.38], [-5.86, -2.22, 22.98], [-8.52, -2.81, 23.03], [-0.01, -0.01, 23.71], [-7.17, -2.52, 23.97], [-6.93, -1.1, 24.78], [-7.42, -3.93, 24.8], [-0.87, -5.92, 43.85], [-1.62, -2.76, 43.88], [-5.55, -0.24, 40.59], [-0.86, -5.92, 40.58], [-0.87, -5.92, 37.31], [-7.98, -4.03, 37.31], [-5.56, -0.25, 34.02], [-0.87, -5.92, 34.02], [-0.9, -5.93, 30.76], [-1.65, -2.77, 30.71], [-5.53, -0.23, 27.36], [-0.95, -5.96, 27.61], [-4.8, -3.4, 43.85], [-5.56, -0.24, 43.88], [-1.62, -2.76, 40.59], [-4.8, -3.39, 40.58], [-4.8, -3.4, 37.31], [-4.05, -6.55, 37.31], [-1.62, -2.77, 34.02], [-4.8, -3.4, 34.02], [-4.76, -3.38, 30.83], [-5.55, -0.28, 30.68], [-1.54, -2.74, 27.28], [-4.45, -3.37, 26.05], [-2.38, 0.39, 43.85], [-4.05, -6.54, 43.88], [-7.97, -4.03, 40.59], [-2.37, 0.39, 40.58], [-2.38, 0.38, 37.31], [-1.62, -2.77, 37.31], [-7.98, -4.03, 34.02], [-2.38, 0.38, 34.02], [-2.34, 0.41, 30.79], [-4.11, -6.51, 30.76], [-7.89, -3.98, 27.47], [-2.3, 0.41, 27.69], [-6.31, 2.91, 43.85], [-7.98, -4.02, 43.88], [-4.04, -6.55, 40.59], [-6.3, 2.91, 40.58], [-6.31, 2.9, 37.31], [-5.56, -0.25, 37.31], [-4.05, -6.55, 34.02], [-6.31, 2.9, 34.02], [-6.35, 2.87, 30.64], [-7.89, -4.04, 30.75], [-4.1, -6.61, 27.46], [-6.32, 2.92, 27.27]], "largest_force_eV_per_A": 0.031}, "notes_on_the_results": {"warnings": ["The joined cell has rearranged, moving an atom of Br in KBr by 1.4 Å, and another search could end elsewhere."]}, "run_times": ["structure search with the learned potential PET-MAD and D3 (192 atoms): 351 s on 16 vCPUs (Intel Xeon).", "r²SCAN+rVV10 potentials and edges of a bulk crystal in our DFT code, 2 runs (2 to 12 atoms): 4 to 5 s each on 16 vCPUs (AMD EPYC).", "HSE06 band edges of a bulk crystal in our DFT code, 2 runs (2 to 12 atoms): 9 to 13 s each on 16 vCPUs (AMD EPYC, Intel Xeon).", "r²SCAN+rVV10 relaxation of a slab in our DFT code, 3 runs (48 to 192 atoms): 19 to 445 s each on 16 vCPUs (AMD EPYC).", "r²SCAN+rVV10 single point of a slab in our DFT code (192 atoms): 121 s on 60 vCPUs (AMD EPYC).", "r²SCAN+rVV10 single point of a slab in our DFT code, 2 runs (48 to 144 atoms): 38 to 140 s each on 16 vCPUs (AMD EPYC)."]}